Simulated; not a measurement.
{"material": "I-42d AgAlSe₂(101) on Fm-3m PbSe(100)", "family": "junctions of semiconductors and insulators", "design": {"substrate": "PbSe", "film": "AgAlSe2", "fit": 1}, "method": "One abrupt interface between two stoichiometric slabs in vacuum, at 0 K, with the film strained to the substrate. Indices are on the axes of each space group's standard setting. Each crystal was relaxed beforehand in r²SCAN+rVV10 in VASP. The learned potential PET-MAD ranked its faces and endings, and with D3 chose the arrangement, and but for magnetic metals and some other magnets set the film's thinning and inner displacements and each slab's far face, which DFT holds as they are. r²SCAN+rVV10 in our DFT code (PAW, 480 eV, dipole correction) relaxed up to 6 Å on each side of the interface, and the same atoms of each slab alone, for up to three pairs of endings. The values are those of the pair with the highest work of separation less the cost of its two cuts, which is the potential's less what the bare slabs gain in DFT. Band edges are those of the unstrained bulk crystals in HSE06, plus any spin–orbit shift, lined up by the atoms' potentials in each slab's middle, and followed to the interface along any field there. The spin–orbit shifts of PbSe are HSE06's own, on that build. They're how far the whole zone's edges move, against the mean potential, when the coupling is turned on. The spin–orbit shifts of AgAlSe₂ are from r²SCAN in VASP.", "check_against_measurements": {"summary": "The valence offsets were compared with published measurements on 103 pairs, whatever face was measured, and the conduction offsets on 40, many of them derived from measured gaps. They were 0.91 and 0.93 eV off (root mean square). Half of the valence offsets were within 0.38 eV, but 19 missed by over 1 eV, and the worst by 3.9 eV. Sorted afterwards, those with a face that is said to be made neutral by a partly filled plane, or with a warning of a field, did no better than predicting no change, and those with a gap of over 6 eV were about 1.2 eV off. The work and the dipole are unchecked. About a fifth of the library was added after this comparison: most of its magnets, ordered alloys and semimetals, every crystal of over 24 atoms, and those with Pr, Nd or a noble gas.", "properties": {"valence offset": {"bar": "missed, with a mean error in a change of 0.92 eV, against a bar of 0.35 and 1.76 for predicting no change", "least_change_taken_as_resolved": "0.95 eV"}, "conduction offset": {"bar": "missed, with a mean error in a change of 0.70 eV, against a bar of 0.35 and 1.42 for predicting no change", "least_change_taken_as_resolved": "0.95 eV"}}}, "known_limit": "Our DFT code often warns that a k-mesh, which is shifted off Γ, lacks the crystal's symmetry. For 107 bulk crystals with that warning, the HSE06 gaps were within 0.1 eV of VASP's. Its effect on the slabs is untested.", "warnings": ["Nothing tests how far the two crystals would react in time, or whether this interface could be grown. Other faces, endings or oxygen contents can give very different values."], "caution": "Some of these results are doubtful; see the notes after them.", "substrate": {"formula": "PbSe", "space_group": "Fm-3m", "lattice_lengths_A": [6.145, 6.145, 6.145], "face": "(100)", "cells_in_the_ending": 1, "outer_planes_before_relaxing": "PbSe, PbSe at 3.1 Å", "on_the_relaxed_bare_face": "each element's outermost atom lies at a depth of 0.0 Å for Se and 0.1 Å for Pb", "hse06_gap_eV": 0.15, "r2scan_rvv10_gap_without_spin_orbit_coupling_eV": 0.57, "spin_orbit_coupling_included": true, "bare_ionisation_energy_eV": 4.52, "bare_electron_affinity_eV": 4.36}, "film": {"formula": "AgAlSe2", "space_group": "I-42d", "lattice_lengths_A": [5.976, 5.976, 10.875], "face": "(101)", "cells_in_the_ending": 1, "outer_planes_before_relaxing": "Se, Al at 0.5 Å, Se at 1.1 Å, Al at 1.8 Å", "on_the_relaxed_bare_face": "each element's outermost atom lies at a depth of 0.0 Å for Se, 1.1 Å for Al and 2.9 Å for Ag", "note": "The lattice lengths are the unstrained crystal's, and the bare levels the strained film's.", "hse06_gap_eV": 2.31, "r2scan_rvv10_gap_without_spin_orbit_coupling_eV": 1.78, "spin_orbit_coupling_included": true, "bare_ionisation_energy_eV": 6.4, "bare_electron_affinity_eV": 4.09}, "fit": "2 cells of AgAlSe₂(101) on 4 of PbSe(100), with [010] along [001], in 75.5 Å² and 128 atoms; the film is strained by +2.8% and −1.0% in the plane and −1.2% along its normal", "values": {"valence_offset_eV": -0.53, "conduction_offset_eV": 1.63, "work_of_separation_J_per_m2": 0.49, "shortest_distance_across_A": 2.45, "interface_dipole_eV": 1.35, "alignment": "straddling (type I), with the lower conduction edge in PbSe and the higher valence edge in PbSe"}, "standard_errors": {}, "definitions": {"valence_offset_eV": "The film's valence edge less the substrate's.", "conduction_offset_eV": "The film's conduction edge less the substrate's.", "work_of_separation_J_per_m2": "The energy to part the interface into two relaxed slabs, with the film still strained.", "shortest_distance_across_A": "The shortest distance between an atom of the substrate and one of the film.", "interface_dipole_eV": "How far joining raises the film's levels against the substrate's, from where a common vacuum level puts them."}, "search": ["the learned potential PET-MAD, with D3's dispersion, relaxed 32 placings of 2 pairs of endings, and has a work of separation of 0.49 J/m² for this one", "PbSe ends, before relaxing and in one cell of its face, in PbSe, PbSe at 3.1 Å", "AgAlSe₂ ends, before relaxing and in one cell of its face, in Se, Al at 0.5 Å, Se at 1.1 Å, Al at 1.8 Å"], "other_endings": ["in the same DFT with AgAlSe₂ ending in Ag, Se at 0.7 Å, Ag at 1.3 Å, Se at 2.2 Å, which ranks 0.08 J/m² behind: valence offset −1.02 eV, conduction offset +1.14 eV, dipole +0.65 eV and work of separation 0.40 J/m², with a bare ionisation energy of 6.19 eV for AgAlSe₂ and Ag–Se nearest across (its joined cell's furthest atom, of Ag, moved 1.03 Å)"], "bonding": "shortest distance across 2.45 Å (Al–Se, the film's atom first); contacts within 1.17 times their covalent radii and 0.7 Å of both atoms' shortest: Al–Se 2.6 per nm² at 2.45 Å, Se–Pb 1.3 per nm² at 2.96 Å", "structure": {"cell_A": [[4.345, 4.345, 0.0], [-8.69, 8.69, 0.0], [0.0, 0.0, 57.6]], "symbols": "Pb Se Pb Se Pb Se Pb Se Pb Se Pb Se Pb Se Pb Se Pb Se Pb Se Pb Se Pb Se Pb Se Pb Se Pb Se Pb Se Pb Se Pb Se Pb Se Pb Se Pb Se Pb Se Pb Se Pb Se Pb Se Pb Se Pb Se Pb Se Pb Se Pb Se Pb Se Pb Se Ag Se Ag Se Al Se Al Se Ag Se Ag Se Al Se Al Se Ag Se Ag Se Al Se Al Se Ag Se Ag Se Al Se Al Se Ag Se Ag Se Al Se Al Se Ag Se Ag Se Al Se Al Se Ag Se Ag Se Al Se Al Se Ag Se Ag Se Al Se Al Se", "substrate_atoms": 64, "positions_from_the_learned_potential_A": [[-2.18, 6.52, 7.1], [-0.0, 8.68, 7.08], [-0.0, 8.69, 9.98], [-2.18, 6.51, 9.99], [-2.17, 6.52, 13.19], [-4.35, 4.35, 13.19], [-4.35, 4.35, 16.26], [-2.17, 6.52, 16.26], [-2.17, 6.52, 19.33], [-4.35, 4.35, 19.33], [-4.35, 4.35, 22.41], [-2.17, 6.52, 22.41], [-2.16, 6.58, 25.39], [-0.0, 8.69, 25.51], [-4.28, 4.51, 28.54], [-2.12, 7.06, 29.04], [-2.18, 10.86, 7.1], [-4.35, 8.68, 7.08], [-4.35, 8.69, 9.98], [-2.18, 10.86, 9.99], [-6.52, 6.52, 13.19], [-4.35, 8.69, 13.19], [-4.35, 8.69, 16.26], [-6.52, 6.52, 16.26], [-6.52, 6.52, 19.33], [-4.35, 8.69, 19.33], [-4.35, 8.69, 22.41], [-6.52, 6.52, 22.41], [-6.46, 6.56, 25.56], [-4.25, 8.72, 25.58], [-4.58, 8.69, 28.81], [-6.41, 6.57, 28.37], [2.17, 2.17, 7.1], [-4.35, 13.03, 7.08], [4.34, 4.34, 9.98], [2.17, 2.17, 9.99], [2.17, 2.17, 13.19], [0.0, 0.0, 13.19], [0.0, 0.0, 16.26], [2.17, 2.17, 16.26], [2.17, 2.17, 19.33], [0.0, 0.0, 19.33], [0.0, 0.0, 22.41], [2.17, 2.17, 22.41], [2.09, 2.19, 25.32], [-8.61, 8.77, 25.51], [3.81, 3.92, 28.39], [1.08, 1.33, 29.8], [2.17, 6.52, 7.1], [-0.0, 4.34, 7.08], [-0.0, 4.34, 9.98], [2.17, 6.51, 9.99], [-2.17, 2.17, 13.19], [0.0, 4.35, 13.19], [0.0, 4.35, 16.26], [-2.17, 2.17, 16.26], [-2.17, 2.17, 19.33], [0.0, 4.35, 19.33], [0.0, 4.35, 22.41], [-2.17, 2.17, 22.41], [2.13, 6.51, 25.53], [0.01, 4.28, 25.48], [-0.34, 3.78, 29.02], [1.95, 6.3, 28.34], [-0.95, 9.42, 49.94], [-1.26, 7.05, 50.52], [0.9, 7.4, 49.1], [-4.64, 7.11, 48.69], [-2.23, 6.81, 48.4], [-1.88, 4.53, 47.65], [0.39, 4.06, 47.01], [-1.62, 8.24, 46.54], [-3.46, 3.58, 45.73], [0.95, 5.34, 45.07], [-2.99, 7.44, 44.42], [-2.65, 4.94, 43.59], [-0.31, 4.76, 43.12], [-2.05, 9.01, 42.48], [-4.13, 4.24, 41.84], [0.39, 6.24, 41.37], [-3.62, 8.08, 40.55], [-3.56, 5.5, 39.89], [-0.98, 5.43, 39.24], [-2.81, 9.44, 38.41], [-4.81, 4.91, 37.95], [-0.03, 7.0, 37.31], [-2.12, 2.22, 36.66], [-4.11, 6.4, 36.2], [-1.6, 6.1, 35.33], [-1.57, 3.48, 34.71], [-5.35, 5.75, 33.9], [-0.88, 7.49, 33.17], [1.49, 7.12, 32.83], [-4.65, 7.35, 31.87], [-2.37, 6.74, 31.45], [-2.27, 4.37, 31.15], [1.23, 2.9, 49.94], [-7.78, 9.22, 50.52], [-5.62, 9.57, 49.1], [1.88, 4.94, 48.69], [-0.06, 0.29, 48.4], [-4.05, 11.05, 47.65], [-6.13, 6.24, 47.01], [0.55, 1.72, 46.54], [-5.64, 10.1, 45.73], [-5.57, 7.52, 45.07], [-0.82, 0.92, 44.42], [-4.82, 11.46, 43.59], [-6.83, 6.93, 43.12], [0.12, 2.49, 42.48], [-6.3, 10.76, 41.84], [-6.13, 8.41, 41.37], [-1.45, 1.56, 40.55], [2.96, 3.33, 39.89], [-7.49, 7.6, 39.24], [-0.63, 2.92, 38.41], [1.71, 2.74, 37.95], [-6.55, 9.17, 37.31], [-4.29, 8.74, 36.66], [2.4, 4.22, 36.2], [-3.8, 12.43, 35.49], [-3.58, 9.93, 34.74], [1.02, 3.62, 34.0], [-7.27, 9.71, 33.55], [-4.98, 9.54, 32.85], [1.99, 4.98, 31.96], [0.04, 0.3, 31.77], [-4.11, 11.03, 31.23]], "relaxed_positions_A": [[-2.18, 6.52, 7.1], [-0.0, 8.68, 7.08], [-0.0, 8.69, 9.98], [-2.18, 6.51, 9.99], [-2.17, 6.52, 13.19], [-4.35, 4.35, 13.19], [-4.35, 4.35, 16.26], [-2.17, 6.52, 16.26], [-2.17, 6.52, 19.33], [-4.35, 4.35, 19.33], [-4.35, 4.35, 22.41], [-2.17, 6.52, 22.41], [-2.16, 6.54, 25.39], [0.02, 8.74, 25.51], [-4.16, 4.4, 28.56], [-2.13, 7.05, 28.98], [-2.18, 10.86, 7.1], [-4.35, 8.68, 7.08], [-4.35, 8.69, 9.98], [-2.18, 10.86, 9.99], [-6.52, 6.52, 13.19], [-4.35, 8.69, 13.19], [-4.35, 8.69, 16.26], [-6.52, 6.52, 16.26], [-6.52, 6.52, 19.33], [-4.35, 8.69, 19.33], [-4.35, 8.69, 22.41], [-6.52, 6.52, 22.41], [-6.48, 6.54, 25.52], [-4.3, 8.74, 25.57], [-4.59, 8.67, 28.82], [-6.51, 6.6, 28.35], [2.17, 2.17, 7.1], [-4.35, 13.03, 7.08], [4.34, 4.34, 9.98], [2.17, 2.17, 9.99], [2.17, 2.17, 13.19], [0.0, 0.0, 13.19], [0.0, 0.0, 16.26], [2.17, 2.17, 16.26], [2.17, 2.17, 19.33], [0.0, 0.0, 19.33], [0.0, 0.0, 22.41], [2.17, 2.17, 22.41], [2.11, 2.17, 25.33], [-8.65, 8.77, 25.47], [4.03, 3.68, 28.37], [1.05, 1.33, 29.77], [2.17, 6.52, 7.1], [-0.0, 4.34, 7.08], [-0.0, 4.34, 9.98], [2.17, 6.51, 9.99], [-2.17, 2.17, 13.19], [0.0, 4.35, 13.19], [0.0, 4.35, 16.26], [-2.17, 2.17, 16.26], [-2.17, 2.17, 19.33], [0.0, 4.35, 19.33], [0.0, 4.35, 22.41], [-2.17, 2.17, 22.41], [2.12, 6.49, 25.53], [-0.01, 4.32, 25.51], [-0.29, 3.81, 28.98], [1.91, 6.43, 28.36], [-0.97, 9.39, 49.91], [-1.28, 7.02, 50.49], [0.88, 7.37, 49.08], [-4.66, 7.09, 48.67], [-2.26, 6.78, 48.37], [-1.9, 4.51, 47.63], [0.37, 4.04, 46.99], [-1.64, 8.22, 46.52], [-3.49, 3.55, 45.7], [0.93, 5.32, 45.05], [-3.01, 7.42, 44.39], [-2.67, 4.91, 43.57], [-0.33, 4.73, 43.1], [-2.07, 8.99, 42.46], [-4.15, 4.21, 41.82], [0.37, 6.21, 41.35], [-3.64, 8.06, 40.52], [-3.58, 5.47, 39.87], [-1.0, 5.4, 39.21], [-2.83, 9.42, 38.39], [-4.83, 4.89, 37.92], [-0.05, 6.97, 37.28], [-2.14, 2.2, 36.64], [-4.14, 6.37, 36.17], [-1.61, 6.09, 35.28], [-1.59, 3.46, 34.69], [-5.35, 5.78, 33.86], [-0.89, 7.51, 33.13], [1.47, 7.12, 32.8], [-4.66, 7.34, 31.81], [-2.37, 6.74, 31.4], [-2.23, 4.37, 31.15], [1.21, 2.87, 49.91], [-7.8, 9.2, 50.49], [-5.64, 9.55, 49.08], [1.86, 4.91, 48.67], [-0.08, 0.26, 48.37], [-4.07, 11.03, 47.63], [-6.15, 6.21, 46.99], [0.53, 1.7, 46.52], [-5.66, 10.07, 45.7], [-5.59, 7.49, 45.05], [-0.84, 0.9, 44.39], [-4.84, 11.43, 43.57], [-6.85, 6.9, 43.1], [0.1, 2.47, 42.46], [-6.32, 10.73, 41.82], [-6.15, 8.39, 41.35], [-1.47, 1.54, 40.52], [2.94, 3.3, 39.87], [-7.51, 7.57, 39.21], [-0.66, 2.9, 38.39], [1.69, 2.72, 37.92], [-6.57, 9.14, 37.28], [-4.31, 8.72, 36.64], [2.38, 4.2, 36.17], [-3.82, 12.39, 35.45], [-3.6, 9.89, 34.71], [1.01, 3.63, 33.96], [-7.3, 9.7, 33.53], [-5.02, 9.52, 32.82], [1.96, 4.98, 31.91], [0.0, 0.31, 31.73], [-4.1, 11.03, 31.24]], "largest_force_eV_per_A": 0.014}, "notes_on_the_results": {"warnings": ["Spin–orbit coupling may close or invert PbSe's gap, so its edges may be out by a few tenths of an eV.", "The joined cell has rearranged, moving an atom of Se in PbSe by 1.9 Å, and another search could end elsewhere.", "The comparison with measurements had no search of the whole zone, and took every spin–orbit shift from r²SCAN, so it doesn't test how the edges of PbSe are found here."]}, "run_times": ["structure search with the learned potential PET-MAD and D3 (128 atoms): 147 s on 16 vCPUs (AMD EPYC).", "r²SCAN+rVV10 potentials and edges of a bulk crystal in our DFT code, 2 runs (2 to 8 atoms): 4 to 6 s each on 16 vCPUs (AMD EPYC).", "HSE06 band edges of a bulk crystal in our DFT code, 2 runs (2 to 8 atoms): 6 to 9 s each on 16 vCPUs (AMD EPYC).", "r²SCAN+rVV10 relaxation of a slab in our DFT code, 5 runs (64 to 128 atoms): 53 to 1,251 s each on 16 vCPUs (AMD EPYC, Intel Xeon).", "r²SCAN+rVV10 single point of a slab in our DFT code, 5 runs (64 to 128 atoms): 24 to 664 s each on 16 vCPUs (AMD EPYC, Intel Xeon).", "HSE06 band edges of PbSe, at listed points and over the zone, in our DFT code (2 atoms): 9 s on 16 vCPUs (Intel Xeon).", "HSE06 band edges of PbSe over the zone, without and with spin–orbit coupling, each started from r²SCAN, in our DFT code (2 atoms): 41 s on 16 vCPUs (Intel Xeon).", "HSE06 band edges of AgAlSe₂, at listed points and over the zone, in our DFT code (8 atoms): 15 s on 16 vCPUs (AMD EPYC)."]}